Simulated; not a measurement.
{"capacitor": "A film of polar (Pca2₁) Hf₀.₅Zr₀.₅O₂ (001), 8 cation planes thick, at the polar bulk's lattice, between RuAl(110) electrodes, polarised upwards, with one O moved from the film's outermost layer into the electrode at the bottom face", "model": "It's a periodic stack at 0 K, which starts as one domain with abrupt, coherent interfaces, though the search may move their outermost anions. One slab of the electrode joins the film's top to the next image's bottom, which shorts the capacitor. The cell's area is 79.2 Å², each plane has 6 of the film's cations, and the electrodes are strained onto it. The alloy is one ordered arrangement, with the same composition in every layer, so its gap can differ from a random alloy's. Unless a change is named, the film starts stoichiometric, with each face ending in half of a plane of O, one for each outermost cation. Polarisation is counted from the cubic fluorite's, with every O kept between its two planes of cations.", "method": "Plane-wave PAW DFT in VASP 6.6.1 at 520 eV, with 2 irreducible k-points, Gaussian smearing of 0.15 eV and no spin. For each face the learned potential PET-MAD proposed structures, from a basin-hopping search of the registry and the outermost atoms' places, at one orientation of the electrode. Where it found several low ones, they were ranked by three DFT steps each, in a film of 6 cation planes whose middle was held as in the bulk. The whole stack's atoms and its third cell vector were then relaxed in r²SCAN+rVV10, with PET-MAD proposing the steps. Every other method is a single point on that structure. In that relaxed stack PET-MAD tried 18 anions to take and 24 places for the atom. After three DFT steps its best starts had 0.00 eV, 0.00 eV, 0.00 eV and 0.20 eV over the one that was relaxed in r²SCAN+rVV10, as a neutral cell. The defect repeats every 79 Å² (1.3×10¹⁴ cm⁻²), with its nearest image 5.2 Å away. A defect can trade electrons with the electrodes, and a charged one is then a sheet of charge, which can cost more than a dilute one would. No atom enters or leaves the cell. Where atoms took each other's sites, the defect is given where it ended. The emptied site is carried with the cation planes beside it. The bands' shifts are those of the electrostatic potential at the cations. A barrier is the distance from the Fermi level to the film's band edge, extrapolated to its outermost cations along the straight line of the electrostatic potential at its middle's atoms, whose slope is the field. In a polar (001) fluorite that line is fitted with a tail from each face, which falls to 31% a plane, so its field is the one that the middle would have without the faces' distortions. r²SCAN+rVV10's edges are those of a crystal that repeats the film's middle, on a Γ-centred mesh and without spin–orbit coupling. A layer's offset is null where it lacks a fifth or more of the bulk's anions. The outermost layer has the O on both sides of the outermost cations.", "known_errors": "Against measurements of which electrode takes more oxygen from Hf₀.₅Zr₀.₅O₂, three of four pairs are in the right order, which just misses our mark. TiN rightly comes before RuO₂, Mo and Pt, but W wrongly comes after Pt, by 0.3 eV (9%). Faces of nearly the same energy can have very different barriers, and the search can miss a lower one. Between HfO₂, Hf₀.₅Zr₀.₅O₂ and ZrO₂ on one electrode, beyond the usual shift between those films, 30% of the barriers differed by over 0.25 eV (14% of their mean), and the worst by 2.5 eV, which can reverse the change on switching. So such a difference may come from the face that was found, and not from the film or electrode.", "numerical_checks": "The relaxation took 5 DFT points, and left a largest force of 0.028 eV/Å. A single point with spin ended with moments of up to 0.38 µB, on Ru, and an energy 0.015 eV a cell lower.", "the_film's_bulk": {"lattice": "stress-free", "atoms_in_its_cell": 12, "that_cell's_r²SCAN+rVV10_edges_A": [5.245, 5.035, 5.057], "angles_deg": [90.0, 90.0, 90.0], "gaps_eV": {"r²SCAN+rVV10": 4.59, "PBEsol": 4.03, "LDA": 3.97, "RPBE": 4.14, "TASK": 5.33, "HSE06": 5.75}, "the_polar_phase's_r²SCAN+rVV10_polarisation_across_the_film_uC_per_cm2": 54.7, "its_PBEsol_optical_permittivity": 5.22}, "the_electrodes": {"crystal": "CsCl-type RuAl", "face": "RuAl(110)", "r²SCAN+rVV10_bulk_a_b_c_A": [2.981, 2.981, 2.981], "principal_strains_to_fit_the_film_percent": [3.4, 1.6], "atomic_planes": 5, "atoms_in_its_first_plane": {"Al": 6, "Ru": 6}}, "energy_to_make_it_eV": {"r²SCAN+rVV10": 2.26, "PBEsol": 2.37, "LDA": 2.25, "RPBE": 2.5, "the_methods_agree_in_sign": "yes", "PBEsol_on_a_finer_k-mesh": 2.32, "r²SCAN+rVV10_with_spin": 2.26}, "without_the_defect": {"outcome": "It stays polar, with 100% of the bulk's polarisation across its middle.", "r²SCAN+rVV10_barriers_at_the_bottom_and_top_eV": {"for_electrons": [1.64, 1.68], "for_holes": [2.98, 2.94]}, "r²SCAN+rVV10_upward_field_MV_per_cm": 0.2}, "r²SCAN+rVV10_surroundings": {"the_emptied_site": {"height_above_the_bottom_cation_plane_A": -1.19, "its_nearest_atoms_before_A": "Al 1.88; Ru 2.14; Zr 2.15; Hf 2.19; O 2.54; O 2.63; O 2.65; O 2.83", "and_after_A": "Ru 1.91; Al 1.98; Zr 2.19; Hf 2.24; O 2.44; O 2.51; O 2.66; Al 2.70"}, "the_moved_or_added_atom": {"height_above_the_bottom_cation_plane_A": -3.56, "its_nearest_atoms_A": "Al 1.80; Al 1.83; Ru 2.11; Ru 2.12; Ru 2.23; Ru 2.51; O 2.64; O 2.94", "Bader_charge_e": -1.42, "depth_past_the_electrode's_first_plane_of_metal_A": 0.88}, "electrons_that_the_electrode's_own_atoms_gain_at_the_bottom_and_top_by_Bader": [-0.58, 0.21], "cation_planes_from_the_bottom": {"height_A": [0.0, 2.5, 5.03, 7.56, 10.08, 12.6, 15.13, 17.55], "cations'_offset_above_their_layer's_anions_A": [null, 0.29, 0.29, 0.3, 0.3, 0.3, 0.31, null], "that_offset_in_the_bulk_A": [0.29, 0.29, 0.29, 0.29, 0.29, 0.29, 0.29, 0.29], "states_at_the_Fermi_level_per_eV_and_cation": [0.065, 0.0031, 0.00021, 2.1e-05, 4e-05, 0.00045, 0.005, 0.092], "cations'_mean_Bader_charge_e": [2.45, 2.67, 2.67, 2.67, 2.67, 2.67, 2.66, 2.34], "that_offset_without_the_defect_A": [null, 0.28, 0.29, 0.29, 0.29, 0.29, 0.3, null], "the_defect's_shift_of_the_bands_against_the_Fermi_level_eV": [-0.03, -0.1, -0.09, -0.07, -0.06, -0.04, -0.02, 0.01]}}, "r²SCAN+rVV10_structure": {"formula": "O96Hf24Zr24Al30Ru30", "cell_A": [[5.245, 0.0, 0.0], [0.005, 15.105, 0.0], [-2.174, 1.515, 30.941]], "only_these_atoms_are_printed": "those within 4.5 Å of the defect", "the_emptied_site_x_y_z_A": [3.45, 4.15, -1.19], "atoms_x_y_z_A": "Ru 2.49 7.94 -6.83; Ru 4.33 10.50 -6.79; Al 5.15 7.91 -6.77; Al 1.70 10.49 -6.71; Al 3.55 9.09 -4.94; Al 5.12 4.15 -4.80; Ru 2.53 4.14 -4.78; Al 0.05 11.79 -4.77; Al 3.45 1.70 -4.76; Ru 2.69 11.94 -4.76; Al 1.61 6.59 -4.75; Ru 4.22 6.65 -4.71; Ru 0.74 9.11 -4.61; O 2.61 9.74 -3.56; Al 5.10 0.63 -2.90; Al 1.78 2.82 -2.84; Ru 1.12 13.00 -2.72; Al 3.23 5.42 -2.70; Al 3.77 13.14 -2.70; Ru 4.25 10.74 -2.68; Ru 2.38 7.83 -2.67; Ru 0.60 5.28 -2.65; Al 5.12 7.65 -2.63; Ru 2.57 0.37 -2.63; Ru 4.26 3.06 -2.53; Al 1.43 10.61 -2.45; O 4.13 8.51 -1.36; O 0.88 3.46 -1.34; O 1.52 9.26 -1.20; Zr 2.53 2.52 -0.06; Hf 5.20 4.94 -0.06; Zr 2.50 7.63 -0.02; Hf 5.11 9.91 0.01; O 3.46 5.92 0.59; O 3.40 10.93 0.69; O 0.78 1.54 0.71; O 0.82 6.59 0.72; O 3.39 0.91 0.80; O 4.08 3.52 1.07; O 1.46 3.96 1.15; Zr 2.84 4.94 2.43; Hf 0.19 2.56 2.44"}, "run_times": ["r²SCAN+rVV10 relaxation of the film's bulk crystal in VASP (12 atoms): 974 s on 32 vCPUs (AMD EPYC).", "r²SCAN+rVV10, PBEsol, LDA, RPBE, TASK band edges of the film's bulk crystal in VASP (12 atoms): 110 s on 32 vCPUs (AMD EPYC).", "HSE06 band edges of the film's bulk crystal in VASP (12 atoms): 2,856 s on 32 vCPUs (AMD EPYC).", "r²SCAN+rVV10 Berry phases and PBEsol optical permittivity of the film's bulk crystal in VASP (12 atoms): 1,084 s on 32 vCPUs (AMD EPYC).", "r²SCAN+rVV10 relaxation of an electrode's bulk crystal in VASP (2 atoms): 301 s on 16 vCPUs (AMD EPYC).", "search for an interface's structure with the learned potential PET-MAD, 2 runs (132 atoms): 756 to 844 s each on 32 vCPUs (AMD EPYC).", "first relaxation of a capacitor with the learned potential PET-MAD, 8 runs (168 to 204 atoms): 17 to 46 s each on 8 vCPUs (AMD EPYC, Intel Xeon).", "r²SCAN+rVV10 relaxation of a capacitor in VASP, with steps from PET-MAD, 13 runs (168 to 204 atoms): 1,782 to 6,974 s each on 32 vCPUs (AMD EPYC).", "search for a defect's site with the learned potential PET-MAD, 3 runs (204 atoms): 387 to 477 s each on 32 vCPUs (AMD EPYC, Intel Xeon).", "r²SCAN+rVV10 single point of a capacitor in VASP, with Bader charges by critic2, 2 runs (204 atoms): 1,212 to 1,305 s each on 32 vCPUs (AMD EPYC, Intel Xeon).", "PBEsol, LDA, RPBE single points of a capacitor in VASP, 2 runs (204 atoms): 1,508 to 1,977 s each on 32 vCPUs (AMD EPYC).", "PBEsol single point of a capacitor in VASP, 2 runs (204 atoms): 1,155 to 1,188 s each on 32 vCPUs (AMD EPYC, Intel Xeon).", "r²SCAN+rVV10 single point of a capacitor with spin in VASP, 2 runs (204 atoms): 3,049 to 3,271 s each on 32 vCPUs (AMD EPYC).", "TASK single point of a capacitor in VASP (204 atoms): 1,861 s on 32 vCPUs (AMD EPYC).", "r²SCAN+rVV10 band edges and Berry phase of a crystal that repeats the film's middle in VASP (12 atoms): 102 s on 32 vCPUs (AMD EPYC)."]}